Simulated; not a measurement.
{"series": "Pairs of a vacancy of O with a defect on a site of La in hexagonal La2O3, at the charge +1", "what_changes": "the partner", "about": "These values are gathered from the members' own records, and the series may have further members that aren't given here. A pair of members is compared in the methods that have both. The methods disagree on it if two put it in opposite orders, each by more than any stated margin, and it's otherwise too close to tell if one is within that margin. Signs are counted likewise. A percentage is null where the mean size is within the margin. Agreement between methods doesn't show that they're right.", "quantities": [{"quantity": "the relaxation volume with the Fermi level tied to the conduction band's edge, in Å³", "methods_and_checks": ["Plane-wave PAW DFT, from supercells' stresses, with each method on its own lattice. Against measurements, and as a share of their mean size, HSE06 missed the volumes of 12 dopants in Si, Ge, GaAs and diamond by 20% on average, the pressure shifts of 16 levels in Si, Ge, GaAs and InP by 19%, and the traceless dipoles of 6 defects in Si and diamond by 26%, with every clear sign right. Most of those levels' shifts are largely the band's own. No other host was checked, and so no oxide or nitride."], "members": [{"member": "Al on a site of La", "HSE06": -1.1, "DD-r²SCAN": -2.4, "r²SCAN": -2.7}, {"member": "Ge on a site of La", "HSE06": 2.2, "DD-r²SCAN": 0.6, "r²SCAN": 0.7}, {"member": "Hf on a site of La", "HSE06": -1.7, "DD-r²SCAN": -2.9, "r²SCAN": -3.1}, {"member": "Si on a site of La", "HSE06": 0.9, "DD-r²SCAN": -0.7, "r²SCAN": -0.6}, {"member": "Sr on a site of La", "HSE06": 2.5, "DD-r²SCAN": 1.3, "r²SCAN": 1.5}, {"member": "Y on a site of La", "HSE06": -1.1, "DD-r²SCAN": -1.7, "r²SCAN": -1.8}, {"member": "Zr on a site of La", "HSE06": -1.9, "DD-r²SCAN": -3.0, "r²SCAN": -3.1}], "agreement": {"margin": 0.7, "all methods": {"on_each_member's_sign": {"agree": 5, "disagree": 0, "too_close_to_tell": 2}, "on_each_pair's_order": {"agree": 15, "disagree": 0, "too_close_to_tell": 6}}, "DD-r²SCAN against HSE06": {"on_each_member's_sign": {"agree": 5, "disagree": 0, "too_close_to_tell": 2}, "on_each_pair's_order": {"agree": 15, "disagree": 0, "too_close_to_tell": 6}, "mean_difference": -1.23, "mean_absolute_difference_as_percent_of_the_mean_size": 75.4, "mean_absolute_difference_in_changes_between_members_as_percent_of_their_mean_size": 17.8}, "r²SCAN against HSE06": {"on_each_member's_sign": {"agree": 5, "disagree": 0, "too_close_to_tell": 2}, "on_each_pair's_order": {"agree": 15, "disagree": 0, "too_close_to_tell": 6}, "mean_difference": -1.27, "mean_absolute_difference_as_percent_of_the_mean_size": 78.1, "mean_absolute_difference_in_changes_between_members_as_percent_of_their_mean_size": 17.4}}}]}